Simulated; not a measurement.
{"formula": "FrKTe5", "space_group": "Cm", "property": "effective masses", "method": {"name": "r²SCAN+rVV10 without spin–orbit coupling or phonons, as the bare bands' conductivity masses, averaged over each edge's carriers at 300 K", "program": "The DFT code and BoltzTraP2 26.3.1", "known_error": "In our tests against HSE06 with spin–orbit coupling, r²SCAN's mean masses were 8% off for the electrons of 12 semiconductors and 13% off for the holes of nine, which were mostly too light."}, "notes": ["A carrier's mass is the harmonic mean over directions.", "The distance to the next band is the least at one k-point, among the states within 0.1 eV of the edge.", "Spin–orbit coupling on its heavy atoms can change the masses markedly.", "Coordinates of k are in the reciprocal axes of the conventional cell.", "The remaining notes are on the crystal's structure and ground state.", "Nearly all the compounds of Fr from which the hull is built are copies of like elements' compounds, so a missing competing phase is likelier than usual.", "Without spin–orbit coupling, a narrow gap in r²SCAN+rVV10 of a compound of Sb, Te, Hg or Tl can be too wide as well as too narrow."], "structure": {"cell": {"a": 11.958, "b": 9.246, "c": 5.754, "beta": 117.47}, "sites": [["Fr", "2a", 0, 0, 0], ["K", "2a", 0.3653, 0, 0.7165], ["Te", "2a", 0.6821, 0, 0.3607], ["Te", "4b", 0.0927, 0.2679, 0.6058], ["Te", "4b", 0.2773, 0.2587, 0.1272]], "relaxed_in": "r²SCAN+rVV10", "starting_structure": "a guess, made by putting other elements into another crystal's structure, with its cell estimated from like compounds, by learned potentials and a fit to DFT's volumes"}, "values": {"electron_mass_mₑ": 0.26, "electron_masses_by_direction_mₑ": {"at 24° from [101]": 0.093, "at 18° from [10−1]": 2.8, "along b": 3.4}, "electron_density_of_states_mass_mₑ": 1.4, "effective_density_of_conduction_states_at_300_K_per_cm3": 4.3e+19, "conduction_bottom_at": "near k = (0.9, 0.38, −0.44)", "distance_to_the_next_conduction_band_eV": 0.51, "hole_mass_mₑ": 0.4, "hole_masses_by_direction_mₑ": {"along b": 0.23, "at 10° from the normal to the ab plane": 0.49, "at 10° from a": 0.94}, "hole_density_of_states_mass_mₑ": 0.45, "effective_density_of_valence_states_at_300_K_per_cm3": 7.6e+18, "valence_top_at": "Γ", "distance_to_the_next_valence_band_eV": 0.77}, "ground_state": {"method": "r²SCAN+rVV10", "program": "dft", "energy_above_hull_meV_per_atom": 19, "magnetic_order": "none"}, "run_times": {"this_property": ["r²SCAN+rVV10 single point with band energies, 6 runs (7 atoms, 105 k-points): from 30 s (bands at 67 k-points) to 82 s (bands at 320 k-points) on 16 vCPUs (Intel Xeon), summing to 6.0 min.", "r²SCAN+rVV10 single point with band energies (7 atoms, 105 k-points, bands at 1 k-point): 72 s on 4 vCPUs (Intel Xeon).", "BoltzTraP2, band interpolation and Boltzmann transport (7 atoms, 3 bands, 642 irreducible k-points): 29 s on 4 vCPUs (AMD EPYC).", "Together these used 1.7 vCPU-hours."]}}